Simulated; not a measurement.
{"material": "P-31m InSiTe₃(0001) on P-3m1 CaO₂H₂(0001)", "family": "junctions of semiconductors and insulators", "design": {"substrate": "CaO2H2", "film": "InSiTe3", "fit": 1}, "method": "One abrupt interface between two stoichiometric slabs in vacuum, at 0 K, with the film strained to the substrate. Indices are on the axes of each space group's standard setting. Each crystal was relaxed beforehand in r²SCAN+rVV10 in VASP. The learned potential PET-MAD ranked its faces and endings, and with D3 chose the arrangement, and but for magnetic metals and some other magnets set the film's thinning and inner displacements and each slab's far face, which DFT holds as they are. r²SCAN+rVV10 in our DFT code (PAW, 480 eV, dipole correction) relaxed up to 6 Å on each side of the interface, and the same atoms of each slab alone, for up to three pairs of endings. The values are those of the pair with the highest work of separation less the cost of its two cuts, which is the potential's less what the bare slabs gain in DFT. Band edges are those of the unstrained bulk crystals in HSE06, plus any spin–orbit shift from r²SCAN in VASP, lined up by the atoms' potentials in each slab's middle, and followed to the interface along any field there.", "check_against_measurements": {"summary": "The valence offsets were compared with published measurements on 103 pairs, whatever face was measured, and the conduction offsets on 40, many of them derived from measured gaps. They were 0.91 and 0.93 eV off (root mean square). Half of the valence offsets were within 0.38 eV, but 19 missed by over 1 eV, and the worst by 3.9 eV. Sorted afterwards, those with a face that is said to be made neutral by a partly filled plane, or with a warning of a field, did no better than predicting no change, and those with a gap of over 6 eV were about 1.2 eV off. The work and the dipole are unchecked. About a fifth of the library was added after this comparison: most of its magnets, ordered alloys and semimetals, every crystal of over 24 atoms, and those with Pr, Nd or a noble gas.", "properties": {"valence offset": {"bar": "missed, with a mean error in a change of 0.92 eV, against a bar of 0.35 and 1.76 for predicting no change", "least_change_taken_as_resolved": "0.95 eV"}, "conduction offset": {"bar": "missed, with a mean error in a change of 0.70 eV, against a bar of 0.35 and 1.42 for predicting no change", "least_change_taken_as_resolved": "0.95 eV"}}}, "warnings": ["Nothing tests how far the two crystals would react in time, or whether this interface could be grown. Other faces, endings or oxygen contents can give very different values."], "substrate": {"formula": "CaO2H2", "space_group": "P-3m1", "lattice_lengths_A": [3.573, 3.573, 4.729], "face": "(0001)", "cells_in_the_ending": 1, "outer_planes_before_relaxing": "H, O at 1.0 Å, Ca at 2.1 Å", "on_the_relaxed_bare_face": "each element's outermost atom lies at a depth of 0.0 Å for H, 1.0 Å for O and 2.1 Å for Ca", "hse06_gap_eV": 6.14, "r2scan_rvv10_gap_without_spin_orbit_coupling_eV": 4.93, "spin_orbit_coupling_included": false, "bare_ionisation_energy_eV": 5.85, "bare_electron_affinity_eV": -0.29}, "film": {"formula": "InSiTe3", "space_group": "P-31m", "lattice_lengths_A": [7.08, 7.08, 7.206], "face": "(0001)", "cells_in_the_ending": 1, "outer_planes_before_relaxing": "Te₃, Si at 0.7 Å, In₂ at 1.9 Å", "on_the_relaxed_bare_face": "each element's outermost atom lies at a depth of 0.0 Å for Te, 0.7 Å for Si and 1.9 Å for In", "note": "The lattice lengths are the unstrained crystal's, and the bare levels the strained film's.", "hse06_gap_eV": 0.87, "r2scan_rvv10_gap_without_spin_orbit_coupling_eV": 0.67, "spin_orbit_coupling_included": true, "bare_ionisation_energy_eV": 5.48, "bare_electron_affinity_eV": 4.61}, "fit": "1 cell of InSiTe₃(0001) on 4 of CaO₂H₂(0001), with [2-1-10] along [11-20], in 44.2 Å² and 120 atoms; the film is strained by +0.9% and +0.9% in the plane and −0.5% along its normal", "values": {"valence_offset_eV": 0.57, "conduction_offset_eV": -4.7, "work_of_separation_J_per_m2": 0.21, "shortest_distance_across_A": 2.6, "interface_dipole_eV": 0.2, "alignment": "straddling (type I), with the lower conduction edge in InSiTe₃ and the higher valence edge in InSiTe₃"}, "standard_errors": {}, "definitions": {"valence_offset_eV": "The film's valence edge less the substrate's.", "conduction_offset_eV": "The film's conduction edge less the substrate's.", "work_of_separation_J_per_m2": "The energy to part the interface into two relaxed slabs, with the film still strained.", "shortest_distance_across_A": "The shortest distance between an atom of the substrate and one of the film.", "interface_dipole_eV": "How far joining raises the film's levels against the substrate's, from where a common vacuum level puts them."}, "search": ["the learned potential PET-MAD, with D3's dispersion, relaxed 32 placings, and has a work of separation of 0.32 J/m² for this one", "CaO₂H₂ ends, before relaxing and in one cell of its face, in H, O at 1.0 Å, Ca at 2.1 Å", "InSiTe₃ ends, before relaxing and in one cell of its face, in Te₃, Si at 0.7 Å, In₂ at 1.9 Å"], "other_endings": [], "bonding": "shortest distance across 2.60 Å (Te–H, the film's atom first); contacts within 1.17 times their covalent radii and 0.7 Å of both atoms' shortest: none", "structure": {"cell_A": [[7.145, 0.0, 0.0], [-3.573, 6.188, 0.0], [0.0, 0.0, 60.48]], "symbols": "H O Ca O H H O Ca O H H O Ca O H H O Ca O H H O Ca O H H O Ca O H H O Ca O H H O Ca O H H O Ca O H H O Ca O H H O Ca O H H O Ca O H H O Ca O H H O Ca O H H O Ca O H H O Ca O H Te Te Te Si In In Si Te Te Te Te Te Te Si In In Si Te Te Te Te Te Te Si In In Si Te Te Te Te Te Te Si In In Si Te Te Te", "substrate_atoms": 80, "positions_from_the_learned_potential_A": [[1.79, 1.02, 7.19], [1.79, 1.02, 8.15], [-3.57, 6.18, 9.28], [0.01, 2.05, 10.43], [0.0, 2.05, 11.39], [1.78, 1.03, 11.97], [1.79, 1.03, 12.94], [0.0, 0.0, 14.09], [-0.0, 2.06, 15.23], [-0.0, 2.06, 16.2], [1.79, 1.03, 16.7], [1.79, 1.03, 17.67], [0.0, 0.0, 18.81], [-0.0, 2.06, 19.96], [-0.01, 2.06, 20.93], [1.76, 1.09, 21.51], [1.78, 1.08, 22.47], [-0.0, 0.02, 23.65], [-0.01, 2.08, 24.77], [-0.08, 2.06, 25.73], [0.01, 4.11, 7.19], [0.0, 4.12, 8.15], [-1.78, 3.09, 9.28], [-1.78, 5.15, 10.43], [-1.79, 5.15, 11.39], [-0.0, 4.12, 11.97], [-0.0, 4.13, 12.94], [-1.79, 3.09, 14.09], [-1.79, 5.16, 15.23], [-1.79, 5.16, 16.2], [-0.0, 4.13, 16.7], [-0.0, 4.13, 17.67], [-1.79, 3.09, 18.81], [-1.79, 5.16, 19.96], [-1.78, 5.15, 20.93], [0.04, 4.1, 21.51], [0.01, 4.13, 22.47], [-1.79, 3.11, 23.64], [-1.78, 5.18, 24.68], [-1.75, 5.19, 25.64], [5.37, 1.02, 7.19], [5.36, 1.02, 8.15], [0.01, 6.18, 9.28], [3.58, 2.05, 10.43], [3.57, 2.05, 11.39], [5.36, 1.03, 11.97], [5.36, 1.03, 12.94], [3.57, -0.0, 14.09], [3.57, 2.06, 15.23], [3.57, 2.06, 16.2], [5.36, 1.03, 16.7], [5.36, 1.03, 17.67], [3.57, -0.0, 18.81], [3.57, 2.06, 19.96], [3.56, 2.06, 20.93], [5.36, 1.06, 21.49], [5.37, 1.05, 22.45], [3.57, 0.02, 23.61], [3.59, 2.06, 24.76], [3.58, 2.02, 25.72], [3.58, 4.11, 7.19], [3.58, 4.12, 8.15], [1.79, 3.09, 9.28], [1.79, 5.15, 10.43], [1.79, 5.15, 11.39], [3.57, 4.12, 11.97], [3.57, 4.13, 12.94], [1.79, 3.09, 14.09], [1.79, 5.16, 15.23], [1.79, 5.16, 16.2], [3.57, 4.13, 16.7], [3.57, 4.13, 17.67], [1.79, 3.09, 18.81], [1.79, 5.16, 19.96], [1.79, 5.16, 20.93], [3.54, 4.12, 21.52], [3.56, 4.14, 22.48], [1.79, 3.11, 23.71], [1.78, 5.2, 24.76], [1.71, 5.23, 25.72], [0.73, 5.24, 53.28], [4.35, 3.16, 53.29], [0.78, 1.15, 53.28], [3.15, 5.25, 52.56], [-0.42, 3.19, 51.41], [3.15, 1.13, 51.41], [3.15, 5.25, 50.26], [-1.59, 5.26, 49.53], [5.52, 1.15, 49.54], [1.95, 3.16, 49.54], [0.74, 5.25, 46.13], [4.35, 3.17, 46.14], [0.78, 1.15, 46.14], [3.15, 5.26, 45.41], [-0.42, 3.19, 44.25], [3.15, 1.13, 44.25], [3.15, 5.25, 43.1], [-1.59, 5.26, 42.36], [5.52, 1.15, 42.37], [1.95, 3.16, 42.36], [0.74, 5.25, 38.96], [4.35, 3.17, 38.97], [0.78, 1.15, 38.96], [3.15, 5.26, 38.24], [-0.42, 3.19, 37.08], [3.15, 1.13, 37.08], [3.15, 5.25, 35.93], [-1.59, 5.26, 35.19], [5.52, 1.15, 35.2], [1.95, 3.16, 35.19], [0.74, 5.24, 31.89], [4.36, 3.16, 31.9], [0.78, 1.14, 31.9], [3.15, 5.24, 31.17], [-0.4, 3.16, 30.04], [3.17, 1.14, 30.05], [3.14, 5.24, 28.87], [-1.57, 5.25, 28.23], [5.53, 1.15, 28.15], [1.95, 3.15, 28.13]], "relaxed_positions_A": [[1.79, 1.02, 7.19], [1.79, 1.02, 8.15], [-3.57, 6.18, 9.28], [0.01, 2.05, 10.43], [0.0, 2.05, 11.39], [1.78, 1.03, 11.97], [1.79, 1.03, 12.94], [0.0, 0.0, 14.09], [0.0, 2.06, 15.23], [0.0, 2.06, 16.2], [1.79, 1.03, 16.7], [1.79, 1.03, 17.67], [0.0, 0.0, 18.81], [0.0, 2.06, 19.96], [-0.0, 2.07, 20.93], [1.77, 1.08, 21.49], [1.78, 1.07, 22.45], [-0.01, 0.02, 23.59], [-0.01, 2.08, 24.74], [-0.06, 2.07, 25.7], [0.01, 4.11, 7.19], [0.0, 4.12, 8.15], [-1.78, 3.09, 9.28], [-1.78, 5.15, 10.43], [-1.79, 5.15, 11.39], [-0.0, 4.12, 11.97], [0.0, 4.13, 12.94], [-1.79, 3.09, 14.09], [-1.79, 5.16, 15.23], [-1.79, 5.16, 16.2], [0.0, 4.13, 16.7], [0.0, 4.13, 17.67], [-1.79, 3.09, 18.81], [-1.79, 5.16, 19.96], [-1.78, 5.16, 20.93], [0.03, 4.11, 21.48], [0.01, 4.13, 22.45], [-1.79, 3.1, 23.58], [-1.79, 5.17, 24.66], [-1.76, 5.18, 25.62], [5.37, 1.02, 7.19], [5.36, 1.02, 8.15], [0.01, 6.18, 9.28], [3.58, 2.05, 10.43], [3.57, 2.05, 11.39], [5.36, 1.03, 11.97], [5.36, 1.03, 12.94], [3.57, 0.0, 14.09], [3.57, 2.06, 15.23], [3.57, 2.06, 16.2], [5.36, 1.03, 16.7], [5.36, 1.03, 17.67], [3.57, 0.0, 18.81], [3.57, 2.06, 19.96], [3.57, 2.06, 20.93], [5.37, 1.05, 21.46], [5.36, 1.05, 22.43], [3.57, 0.02, 23.56], [3.58, 2.06, 24.73], [3.59, 2.03, 25.69], [3.58, 4.11, 7.19], [3.58, 4.12, 8.15], [1.79, 3.09, 9.28], [1.79, 5.15, 10.43], [1.79, 5.15, 11.39], [3.57, 4.12, 11.97], [3.57, 4.13, 12.94], [1.79, 3.09, 14.09], [1.79, 5.16, 15.23], [1.79, 5.16, 16.2], [3.57, 4.13, 16.7], [3.57, 4.13, 17.67], [1.79, 3.09, 18.81], [1.79, 5.16, 19.96], [1.79, 5.16, 20.93], [3.54, 4.12, 21.5], [3.55, 4.14, 22.46], [1.78, 3.11, 23.63], [1.78, 5.19, 24.74], [1.72, 5.23, 25.7], [0.72, 5.23, 53.41], [4.34, 3.15, 53.41], [0.77, 1.14, 53.41], [3.14, 5.23, 52.69], [-0.43, 3.18, 51.53], [3.14, 1.12, 51.53], [3.14, 5.24, 50.39], [-1.6, 5.24, 49.66], [5.51, 1.14, 49.66], [1.94, 3.15, 49.66], [0.73, 5.24, 46.26], [4.34, 3.16, 46.26], [0.77, 1.14, 46.26], [3.14, 5.24, 45.53], [-0.43, 3.18, 44.37], [3.14, 1.12, 44.37], [3.14, 5.24, 43.22], [-1.6, 5.24, 42.49], [5.51, 1.14, 42.49], [1.94, 3.15, 42.49], [0.73, 5.24, 39.09], [4.34, 3.16, 39.09], [0.77, 1.14, 39.09], [3.14, 5.24, 38.36], [-0.43, 3.18, 37.2], [3.14, 1.12, 37.2], [3.14, 5.24, 36.05], [-1.6, 5.24, 35.32], [5.51, 1.14, 35.32], [1.94, 3.15, 35.32], [0.74, 5.24, 31.92], [4.36, 3.16, 31.92], [0.79, 1.14, 31.92], [3.15, 5.24, 31.19], [-0.4, 3.16, 30.04], [3.17, 1.14, 30.05], [3.16, 5.24, 28.88], [-1.55, 5.24, 28.21], [5.54, 1.14, 28.14], [1.97, 3.15, 28.13]], "largest_force_eV_per_A": 0.017}, "run_times": ["structure search with the learned potential PET-MAD and D3 (120 atoms): 237 s on 16 vCPUs (AMD EPYC).", "r²SCAN+rVV10 potentials and edges of a bulk crystal in our DFT code, 2 runs (5 to 10 atoms): 5 s each on 16 vCPUs (AMD EPYC).", "HSE06 band edges of a bulk crystal in our DFT code, 2 runs (5 to 10 atoms): 4 to 15 s each on 16 vCPUs (AMD EPYC).", "r²SCAN+rVV10 relaxation of a slab in our DFT code, 3 runs (40 to 120 atoms): 79 to 657 s each on 16 vCPUs (AMD EPYC).", "r²SCAN+rVV10 single point of a slab in our DFT code, 3 runs (40 to 120 atoms): 33 to 151 s each on 16 vCPUs (AMD EPYC)."]}